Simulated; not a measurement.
{"formula": "LiBaLuO3", "space_group": "Cmcm", "property": "Bader charges", "method": {"name": "r²SCAN, with Bader's analysis of the density", "program": "our DFT code", "known_error": "In our tests on over 100 crystals, our DFT code's and VASP's mean charges of an element differed by 0.01 e in the median, and by about 0.3 e at most, in perchlorates, where our DFT code's match a calculation with all the electrons."}, "notes": ["A Bader charge is not an oxidation state: in a salt it's usually smaller, and in an alloy it also counts how the atoms share the space.", "Our own script averages the atoms' charges, and gives any maximum of the density on a bond between two like atoms of a non-metal or metalloid to those atoms.", "The remaining notes are on the crystal's structure and ground state.", "The gap in r²SCAN is typically 20 to 30% too narrow, by our tests."], "structure": {"cell": {"a": 3.438, "b": 11.535, "c": 8.516}, "sites": [["Li", "4c", 0, 0.4668, 0.25], ["Ba", "4c", 0, 0.7391, 0.25], ["Lu", "4a", 0, 0, 0], ["O", "4c", 0, 0.0531, 0.25], ["O", "8f", 0, 0.381, 0.0619]], "relaxed_in": "r²SCAN", "starting_structure": "a guess, made by putting other elements into another crystal's structure, and relaxing or resizing it with learned potentials"}, "values": {"mean_charges_e": {"Li": 0.86, "Ba": 1.54, "Lu": 2.12, "O": -1.5}, "mean_basin_volumes_Å3": {"Li": 2.7, "Ba": 23.2, "Lu": 12.0, "O": 15.5}}, "ground_state": {"method": "r²SCAN", "program": "our DFT code", "energy_above_hull_meV_per_atom": 0, "magnetic_order": "none"}, "run_times": {"this_property": ["Our DFT code, r²SCAN single point with Bader charges (12 atoms, 288 k-points): 18 s on 4 vCPUs (AMD EPYC)."]}}